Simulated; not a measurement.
{"series": "Wet etching by HF₂⁻ with NH₄⁺, with 3 further water molecules: Si(SiH₃)–H, with H or F on the centre", "what_changes": "the number of F groups on the centre", "about": "These values are gathered from the members' own records, and the series may have further members that aren't given here. A pair of members is compared in the methods that have both. The methods disagree on it if two put it in opposite orders, each by more than any stated margin, and it's otherwise too close to tell if one is within that margin. Signs are counted likewise. A percentage is null where the mean size is within the margin. Agreement between methods doesn't show that they're right.", "quantities": [{"quantity": "the free-energy barrier at 25 °C, in kJ/mol, as the largest rise from the separate reactants, their complex or an intermediate", "methods_and_checks": ["Each cluster is a free molecule, whose name gives the bond that breaks after a dash, or as atoms 1 and 2 of its SMILES, and one step's rate isn't a film's etch rate. The functionals' values are def2-TZVPD single points by PySCF 2.15.1, in SMD water unless another continuum is named, on B3LYP-D4's structures, which a learned potential proposed, and with B3LYP-D4's vibrations. Any CCSD(T) is Psi4 1.11's DLPNO, with MP2's correction to the basis limit and ωB97M-V's solvation. The separate reactants are the cluster alone, and the etchant with its waters, each at 1 mol/L but for water, which is pure. Every method's barrier is along the path whose top is the lowest found by ωB97M-V, though it may start from a minimum beside that path, and every method's highest free energy is on that same path, which needn't be the lowest by the other methods. These calculations missed their check against measurements. ωB97M-V's barriers are 13 kJ/mol (17%) off on average for molecules in water, and order 49 of 53 clearly different pairs rightly, but its differences are about as far off as the measured ones are large. Against films' etch rates it's 27 kJ/mol (30%) off for Si, Ge and their compounds, and 44 (54%) too low for metals' oxides. It orders only 24 of 35 clear pairs of films rightly, and wrongly makes nitride faster than silica in dilute HF, and Ge slower than Si in H₂O₂.", "The etchant's parts start together, and the cost of bringing them together from a dilute bath is left out."], "members": [{"member": "SiH₂(SiH₃)–H", "note": "Associative. Its zero leaves out the coming together of HF₂⁻ and NH₄⁺ from a dilute bath, whose free energy is +11 kJ/mol by ωB97M-V at 1 mol/L, from three waters round each.", "ωB97M-V": 76.0, "PBE0-D3(BJ)": 72.0, "r²SCAN-D4": 69.7, "LC-ωPBE-D3(BJ)": 79.1, "CCSD(T)": 85.1, "ωB97M-V in C-PCM": 78.6}, {"member": "Si(SiH₃)F₂–H", "note": "Associative. Its zero leaves out the coming together of HF₂⁻ and NH₄⁺ from a dilute bath, whose free energy is +11 kJ/mol by ωB97M-V at 1 mol/L, from three waters round each.", "ωB97M-V": 37.6, "PBE0-D3(BJ)": 40.0, "r²SCAN-D4": 30.8, "LC-ωPBE-D3(BJ)": 45.4, "CCSD(T)": 45.2, "ωB97M-V in C-PCM": 43.3}], "agreement": {"margin": 4.0, "all methods": {"on_each_member's_sign": {"agree": 2, "disagree": 0}, "on_each_pair's_order": {"agree": 1, "disagree": 0}}, "PBE0-D3(BJ) against ωB97M-V": {"on_each_member's_sign": {"agree": 2, "disagree": 0}, "on_each_pair's_order": {"agree": 1, "disagree": 0}, "mean_difference": -0.8, "mean_absolute_difference_as_percent_of_the_mean_size": 5.6, "mean_absolute_difference_in_changes_between_members_as_percent_of_their_mean_size": 16.7}, "r²SCAN-D4 against ωB97M-V": {"on_each_member's_sign": {"agree": 2, "disagree": 0}, "on_each_pair's_order": {"agree": 1, "disagree": 0}, "mean_difference": -6.55, "mean_absolute_difference_as_percent_of_the_mean_size": 11.5, "mean_absolute_difference_in_changes_between_members_as_percent_of_their_mean_size": 1.3}, "LC-ωPBE-D3(BJ) against ωB97M-V": {"on_each_member's_sign": {"agree": 2, "disagree": 0}, "on_each_pair's_order": {"agree": 1, "disagree": 0}, "mean_difference": 5.45, "mean_absolute_difference_as_percent_of_the_mean_size": 9.6, "mean_absolute_difference_in_changes_between_members_as_percent_of_their_mean_size": 12.2}, "CCSD(T) against ωB97M-V": {"on_each_member's_sign": {"agree": 2, "disagree": 0}, "on_each_pair's_order": {"agree": 1, "disagree": 0}, "mean_difference": 8.35, "mean_absolute_difference_as_percent_of_the_mean_size": 14.7, "mean_absolute_difference_in_changes_between_members_as_percent_of_their_mean_size": 3.9}, "ωB97M-V in C-PCM against ωB97M-V": {"on_each_member's_sign": {"agree": 2, "disagree": 0}, "on_each_pair's_order": {"agree": 1, "disagree": 0}, "mean_difference": 4.15, "mean_absolute_difference_as_percent_of_the_mean_size": 7.3, "mean_absolute_difference_in_changes_between_members_as_percent_of_their_mean_size": 8.1}}}, {"quantity": "the path's highest free energy above the separate reactants at 25 °C, in kJ/mol", "methods_and_checks": ["Each cluster is a free molecule, whose name gives the bond that breaks after a dash, or as atoms 1 and 2 of its SMILES, and one step's rate isn't a film's etch rate. The functionals' values are def2-TZVPD single points by PySCF 2.15.1, in SMD water unless another continuum is named, on B3LYP-D4's structures, which a learned potential proposed, and with B3LYP-D4's vibrations. Any CCSD(T) is Psi4 1.11's DLPNO, with MP2's correction to the basis limit and ωB97M-V's solvation. The separate reactants are the cluster alone, and the etchant with its waters, each at 1 mol/L but for water, which is pure. Every method's barrier is along the path whose top is the lowest found by ωB97M-V, though it may start from a minimum beside that path, and every method's highest free energy is on that same path, which needn't be the lowest by the other methods. These calculations missed their check against measurements. ωB97M-V's barriers are 13 kJ/mol (17%) off on average for molecules in water, and order 49 of 53 clearly different pairs rightly, but its differences are about as far off as the measured ones are large. Against films' etch rates it's 27 kJ/mol (30%) off for Si, Ge and their compounds, and 44 (54%) too low for metals' oxides. It orders only 24 of 35 clear pairs of films rightly, and wrongly makes nitride faster than silica in dilute HF, and Ge slower than Si in H₂O₂.", "The etchant's parts start together, and the cost of bringing them together from a dilute bath is left out."], "members": [{"member": "SiH₂(SiH₃)–H", "ωB97M-V": 76.0, "PBE0-D3(BJ)": 72.0, "r²SCAN-D4": 69.7, "LC-ωPBE-D3(BJ)": 79.1, "CCSD(T)": 85.1, "ωB97M-V in C-PCM": 78.6}, {"member": "Si(SiH₃)F₂–H", "ωB97M-V": 32.5, "PBE0-D3(BJ)": 36.6, "r²SCAN-D4": 29.9, "LC-ωPBE-D3(BJ)": 41.1, "CCSD(T)": 45.2, "ωB97M-V in C-PCM": 42.3}], "agreement": {"margin": 4.0, "all methods": {"on_each_member's_sign": {"agree": 2, "disagree": 0}, "on_each_pair's_order": {"agree": 1, "disagree": 0}}, "PBE0-D3(BJ) against ωB97M-V": {"on_each_member's_sign": {"agree": 2, "disagree": 0}, "on_each_pair's_order": {"agree": 1, "disagree": 0}, "mean_difference": 0.05, "mean_absolute_difference_as_percent_of_the_mean_size": 7.5, "mean_absolute_difference_in_changes_between_members_as_percent_of_their_mean_size": 18.6}, "r²SCAN-D4 against ωB97M-V": {"on_each_member's_sign": {"agree": 2, "disagree": 0}, "on_each_pair's_order": {"agree": 1, "disagree": 0}, "mean_difference": -4.45, "mean_absolute_difference_as_percent_of_the_mean_size": 8.2, "mean_absolute_difference_in_changes_between_members_as_percent_of_their_mean_size": 8.5}, "LC-ωPBE-D3(BJ) against ωB97M-V": {"on_each_member's_sign": {"agree": 2, "disagree": 0}, "on_each_pair's_order": {"agree": 1, "disagree": 0}, "mean_difference": 5.85, "mean_absolute_difference_as_percent_of_the_mean_size": 10.8, "mean_absolute_difference_in_changes_between_members_as_percent_of_their_mean_size": 12.6}, "CCSD(T) against ωB97M-V": {"on_each_member's_sign": {"agree": 2, "disagree": 0}, "on_each_pair's_order": {"agree": 1, "disagree": 0}, "mean_difference": 10.9, "mean_absolute_difference_as_percent_of_the_mean_size": 20.1, "mean_absolute_difference_in_changes_between_members_as_percent_of_their_mean_size": 8.3}, "ωB97M-V in C-PCM against ωB97M-V": {"on_each_member's_sign": {"agree": 2, "disagree": 0}, "on_each_pair's_order": {"agree": 1, "disagree": 0}, "mean_difference": 6.2, "mean_absolute_difference_as_percent_of_the_mean_size": 11.4, "mean_absolute_difference_in_changes_between_members_as_percent_of_their_mean_size": 16.6}}}]}